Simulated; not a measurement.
{"formula": "Sr3CaPo4", "space_group": "Cmmm", "property": "band gap", "method": {"name": "HSE06, without phonons or spin–orbit coupling, but for the values that name the coupling", "program": "dft", "known_error": "We have no test against measurement on compounds of Po or At, and in our tests on 56 of Tl, Pb or Bi, HSE06 without spin–orbit coupling missed the measured gap by 0.5 eV on average, and was usually too wide."}, "notes": ["The change that spin–orbit coupling makes to the gap is from HSE06 made self-consistent with it.", "In our tests on 16 gaps under 4 eV, HSE06 with the coupling was 0.2 eV narrower than measured on average, and it can be 1 eV narrower in an ionic crystal.", "Coordinates of k are in the reciprocal axes of the conventional cell.", "The remaining notes are on the crystal's structure and ground state.", "Nearly all the compounds of Po from which the hull is built are copies of like elements' compounds, so a missing competing phase is likelier than usual."], "structure": {"cell": {"a": 9.528, "b": 13.473, "c": 4.763}, "sites": [["Sr", "2a", 0, 0, 0], ["Sr", "4f", 0.25, 0.25, 0.5], ["Ca", "2b", 0.5, 0, 0], ["Po", "4h", 0.2584, 0, 0.5], ["Po", "4i", 0, 0.2542, 0]], "relaxed_in": "r²SCAN+rVV10", "starting_structure": "a guess, made by putting other elements into another crystal's structure, with its cell estimated from like compounds, by learned potentials and a fit to DFT's volumes"}, "values": {"band_gap_eV": 2.16, "gap_type": "direct", "valence_top_at": "Γ", "conduction_bottom_at": "Γ", "least_direct_gap_eV": 2.16, "band_gap_with_spin_orbit_eV": 1.32, "least_direct_gap_with_spin_orbit_eV": 1.32}, "ground_state": {"method": "r²SCAN+rVV10", "program": "dft", "energy_above_hull_meV_per_atom": 7, "band_gap_eV": 1.86, "band_gap_with_spin_orbit_eV": 1.08, "magnetic_order": "none"}, "notes_on_the_results": {"notes": ["The conduction bands are as low at the zone-boundary point k = (0, 1, 0.5), to within 0.01 eV."]}, "run_times": {"this_property": ["HSE06 single point with band energies, 2 runs (8 atoms, bands at 1 k-point): 15 s (12 k-points) and 22 s (45 k-points) on 16 vCPUs (Intel Xeon).", "HSE06+SOC single point with band energies (8 atoms, 12 k-points, bands at 1 k-point): 2.8 min on 16 vCPUs (Intel Xeon).", "Together these used 55 vCPU-minutes."]}}